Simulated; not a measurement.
{"subject": "Diffusion of Ru along the Σ3 (112)[1-10] symmetric tilt boundary of Cu (fcc)", "series": ["Solutes and the host's own atoms diffusing along the Σ3 (112)[1-10] symmetric tilt boundary of Cu (fcc), in which the moving element changes", "Diffusion of Ru along grain boundaries of Cu (fcc), in which the boundary changes", "Diffusion of Ru along the Σ3 (112)[1-10] symmetric tilt boundary of metals, in which the host changes"], "method": "Plane-wave PAW r²SCAN, at a cutoff of 450 eV, with no spin–orbit coupling, zero-point energy, tunnelling or entropy. The periodic cell has 232 sites and one defect, 8.0 Å from its images. Its size is fixed, as are the atoms at its second boundary, 21.3 Å away. The perfect crystal's cell has 108 sites, and meshes that are about as dense. A learned potential proposed the defect's forms and the hops between them, some of several atoms at once, within about 4.5 Å of the boundary. An optimiser of ours then relaxed on r²SCAN's forces the forms that might be lowest, and the forms and saddles of the lowest routes, aiming at 0.03 eV/Å, on 6 k-points and with a Gaussian smearing of 0.25 eV. It passed by those of the host's hops that the potential, corrected by the case's DFT results, put about 0.3 eV or more under their route's top. For some lesser hop it found only a path that stays under the route's top, and no saddle. Hops in which atoms pass from site to site in a ring round the cell were left out. Each relaxed hop was traced from end to end, in steps that move no atom by more than about 1 Å, so a short one may have no points but its ends and its top. No frequencies were calculated. Each energy is a single point on 21 k-points, with a search for lower electronic states, extrapolated from a smearing of 0.15 eV. There the program solves a few k-points and interpolates to the rest, and the search's trials take a coarser mesh. The other methods are such single points on r²SCAN's deciding structures, on 21 k-points, scaled to their own volume of Cu: PBEsol (360 eV, lengths × 0.9964) and RPBE (360 eV, lengths × 1.0269). Lengths, charges and moments are r²SCAN's. A route is a chain of hops that carries Ru on without end, at least partly along the named direction, and its migration barrier is its highest point over that defect's lowest form. A guest and its vacancy or extra atom travel together, within about half the cell's width, so routes on which they part are left out. Each activation energy counts from the lowest state in its own cell, so where the boundary binds the mover it can have a higher one than the crystal and still carry more. An activation energy adds the cost of forming that defect from the lowest state of Ru in the same cell, with the host's atoms taken from or given to the perfect crystal.", "known_errors": "In random cases without a gap, a second search, twice as hard and on another potential, changed the easiest direction's value by 0.03 eV on average (2% of the mean value), and by over 0.1 eV in 4 of 32, and the other direction's by 0.02 eV on average (1% of the mean value), and by over 0.1 eV in 3 of 32. In tests, mostly of metals' grain boundaries, a new search in a cell of about twice the area changed the easiest direction's value by 0.15 eV on average (8% of the mean value), and by over 0.1 eV in 7 of 12, and the other direction's by 0.13 eV on average (6% of the mean value), and by over 0.1 eV in 3 of 11. One ordered boundary or interface at 0 K isn't a real one, which is more disordered and has many routes.", "lab_check": "This sort missed its lab check, of activation energies in metals. Differences between guests in one metal were off by 0.41 eV, or 148% of their measured size. Differences between metals' self-diffusion were off by 0.50 eV, or 54% of their measured size. Most guests' measurements are of the triple product, which includes segregation, and were compared with the route's top over the guest in the perfect crystal. The median of three of our higher-energy boundaries stood for a polycrystal. Each was taken in its easiest direction, though a real polycrystal needs the harder ones too.", "clean_boundary": {"method": "r²SCAN", "crystal": "fcc", "sigma": 3, "disorientation_deg": 60.0, "energy_J_m2": 0.657, "excess_volume_A": 0.1, "work_of_separation_J_m2": 2.94, "roomiest_hole_radius_A": 1.91, "roomiest_hole_radius_in_the_bulk_A": 1.79, "repeat_in_coincidence_cells": 1, "found_by": "A search of 1,000 trials on interatomic potentials, ranked by the learned PET-MAD, varied the grains' slide, the boundary's number of atoms and its repeat, at the crystal's composition. r²SCAN relaxed the lowest candidates, and this is the lowest of those that ended soundly, or the simplest that ties with it."}, "doubts": ["Some of these results are doubtful; see the notes after them."], "in_the_perfect_crystal": [{"defect": "Ru on a site", "searched": {"PET-MAD": {"starts": 5, "forms": 1}, "r²SCAN": {"forms": 1}}, "forms": [{"form": "A", "Ru": {"neighbours_A": {"Cu": [2.55, 2.55, 2.55, 2.55, 2.55, 2.56, 2.56, 2.56, 2.56, 2.56, 2.56, 2.56]}, "next_atom_beyond_those_A": 3.58, "Voronoi_volume_A3": 11.8, "from_the_nearest_Cu_site_A": 0.0, "Bader_charge_e": -0.25, "moment_muB": -0.0}, "over_the_lowest_form_eV": {"r²SCAN": 0.0}}], "lowest_form_over_the_lowest_state_of_Ru_here_eV": {"r²SCAN": 0.0, "PBEsol": 0.0, "RPBE": 0.0}}, {"defect": "Ru in place of Cu, with one Cu vacancy", "searched": {"PET-MAD": {"starts": 20, "forms": 6, "paths": 9}, "r²SCAN": {"forms": 6, "paths": 1}}, "forms": [{"form": "A", "Ru": {"neighbours_A": {"Cu": [2.54, 2.55, 2.55, 2.55, 2.55, 2.55, 2.56, 2.56, 2.56, 2.56, 2.56, 2.56]}, "next_atom_beyond_those_A": 3.56, "Voronoi_volume_A3": 11.8, "from_the_nearest_Cu_site_A": 0.02, "Bader_charge_e": -0.25, "moment_muB": -0.0}, "emptiest_Cu_site_before_it_was_emptied": {"neighbours_A": {"Cu": [2.53, 2.53, 2.53, 2.53, 2.53, 2.53, 2.53, 2.53, 2.53, 2.53, 2.53, 2.53]}, "next_atom_beyond_those_A": 3.58, "Voronoi_volume_A3": 11.4}, "nearest_atom_to_that_site_now_A": 2.48, "Ru_to_that_A": 4.36, "over_the_lowest_form_eV": {"r²SCAN": 0.0}}, {"form": "B", "Ru": {"neighbours_A": {"Cu": [2.55, 2.55, 2.55, 2.56, 2.56, 2.56, 2.56, 2.56, 2.56, 2.56, 2.56, 2.56]}, "next_atom_beyond_those_A": 3.57, "Voronoi_volume_A3": 11.8, "from_the_nearest_Cu_site_A": 0.01, "Bader_charge_e": -0.25, "moment_muB": 0.0}, "emptiest_Cu_site_before_it_was_emptied": {"neighbours_A": {"Cu": [2.53, 2.53, 2.53, 2.53, 2.53, 2.53, 2.53, 2.53, 2.53, 2.53, 2.53, 2.53]}, "next_atom_beyond_those_A": 3.58, "Voronoi_volume_A3": 11.4}, "nearest_atom_to_that_site_now_A": 2.49, "Ru_to_that_A": 5.65, "over_the_lowest_form_eV": {"r²SCAN": 0.05}}, {"form": "C", "Ru": {"neighbours_A": {"Cu": [2.55, 2.55, 2.55, 2.55, 2.56, 2.56, 2.56, 2.56, 2.56, 2.56, 2.56, 2.58]}, "next_atom_beyond_those_A": 3.57, "Voronoi_volume_A3": 11.8, "from_the_nearest_Cu_site_A": 0.01, "Bader_charge_e": -0.25, "moment_muB": -0.0}, "emptiest_Cu_site_before_it_was_emptied": {"neighbours_A": {"Cu": [2.53, 2.53, 2.53, 2.53, 2.53, 2.53, 2.53, 2.53, 2.53, 2.53, 2.53, 2.53]}, "next_atom_beyond_those_A": 3.58, "Voronoi_volume_A3": 11.4}, "nearest_atom_to_that_site_now_A": 2.46, "Ru_to_that_A": 5.04, "over_the_lowest_form_eV": {"r²SCAN": 0.1}}, {"form": "D", "Ru": {"neighbours_A": {"Cu": [2.52, 2.52, 2.52, 2.52, 2.55, 2.55, 2.57, 2.57, 2.58, 2.58, 2.58]}, "next_atom_beyond_those_A": 3.49, "Voronoi_volume_A3": 12.7, "from_the_nearest_Cu_site_A": 0.06, "Bader_charge_e": -0.23, "moment_muB": 0.0}, "emptiest_Cu_site_before_it_was_emptied": {"neighbours_A": {"Cu": [2.53, 2.53, 2.53, 2.53, 2.53, 2.53, 2.53, 2.53, 2.53, 2.53, 2.53, 2.53]}, "next_atom_beyond_those_A": 3.58, "Voronoi_volume_A3": 11.4}, "nearest_atom_to_that_site_now_A": 2.46, "Ru_to_that_A": 2.46, "over_the_lowest_form_eV": {"r²SCAN": 0.13}}], "lowest_form_over_the_lowest_state_of_Ru_here_eV": {"r²SCAN": 1.13, "PBEsol": 1.23, "RPBE": 0.98}, "main_hops": [{"hop": 1, "between_forms": ["D", "D"], "atoms_that_move_A": [["Ru", 2.4]], "Ru_at_the_top": {"neighbours_A": {"Cu": [2.41, 2.41, 2.41, 2.41, 2.73, 2.73, 2.73, 2.73]}, "next_atom_beyond_those_A": 3.28, "Voronoi_volume_A3": 14.8, "Bader_charge_e": -0.03, "moment_muB": 1.37}, "top_over_its_two_ends_eV": {"r²SCAN": [1.14, 1.14]}, "top_over_the_lowest_form_eV": {"r²SCAN": 1.26}}], "lowest_route_in_any_direction": {"hops_in_a_repeat": 5, "repeat_A": 2.53, "highest_hop": 1, "migration_barrier_eV": {"r²SCAN": 1.26, "PBEsol": 1.33, "RPBE": 1.22}}}, {"defect": "Ru as an interstitial, or on a site beside an interstitial Cu atom", "not_calculated": "The learned potential put this defect's forms, and any routes that it found, over 1 eV above another's."}], "at_the_boundary": [{"defect": "Ru on a site", "searched": {"PET-MAD": {"starts": 28, "forms": 12}, "r²SCAN": {"forms": 4}}, "forms": [{"form": "A", "Ru": {"height_A": 1.56, "neighbours_A": {"Cu": [2.54, 2.54, 2.55, 2.55, 2.6, 2.6, 2.61, 2.61, 2.64, 2.64, 2.66, 2.76, 2.76]}, "next_atom_beyond_those_A": 3.6, "Voronoi_volume_A3": 12.3, "from_the_nearest_Cu_site_A": 0.01, "Bader_charge_e": -0.23, "moment_muB": -0.0}, "over_the_lowest_form_eV": {"r²SCAN": 0.0}}, {"form": "B", "Ru": {"height_A": 0.92, "neighbours_A": {"Cu": [2.5, 2.5, 2.5, 2.55, 2.55, 2.56, 2.56, 2.62, 2.72, 2.72, 2.81, 2.81, 3.03]}, "next_atom_beyond_those_A": 3.49, "Voronoi_volume_A3": 12.6, "from_the_nearest_Cu_site_A": 0.09, "Bader_charge_e": -0.2, "moment_muB": 0.0}, "over_the_lowest_form_eV": {"r²SCAN": 0.04}}], "lowest_form_over_the_lowest_state_of_Ru_here_eV": {"r²SCAN": 0.0, "PBEsol": 0.0, "RPBE": 0.0}}, {"defect": "Ru in place of Cu, with one Cu vacancy", "searched": {"PET-MAD": {"starts": 272, "forms": 259, "paths": 407}, "r²SCAN": {"forms": 33, "paths": 18, "further_tops_looked_at": 6}}, "forms": [{"form": "A", "Ru": {"height_A": 3.2, "neighbours_A": {"Cu": [2.5, 2.51, 2.53, 2.55, 2.57, 2.58, 2.59, 2.66, 2.66, 2.69, 2.7, 2.82, 2.83]}, "next_atom_beyond_those_A": 3.49, "Voronoi_volume_A3": 12.4, "from_the_nearest_Cu_site_A": 0.06, "Bader_charge_e": -0.2, "moment_muB": 0.0}, "emptiest_Cu_site_before_it_was_emptied": {"height_A": 2.96, "neighbours_A": {"Cu": [2.42, 2.42, 2.43, 2.43, 2.46, 2.46, 2.48, 2.5, 2.5, 2.53, 2.53]}, "next_atom_beyond_those_A": 3.19, "Voronoi_volume_A3": 11.0}, "nearest_atom_to_that_site_now_A": 2.3, "Ru_to_that_A": 4.31, "over_the_lowest_form_eV": {"r²SCAN": 0.0}}, {"form": "B", "Ru": {"height_A": 1.51, "neighbours_A": {"Cu": [2.54, 2.54, 2.55, 2.55, 2.6, 2.6, 2.61, 2.62, 2.65, 2.65, 2.68, 2.75, 2.75]}, "next_atom_beyond_those_A": 3.56, "Voronoi_volume_A3": 12.3, "from_the_nearest_Cu_site_A": 0.1, "Bader_charge_e": -0.23, "moment_muB": 0.0}, "emptiest_Cu_site_before_it_was_emptied": {"height_A": 0.92, "neighbours_A": {"Cu": [2.42, 2.42, 2.45, 2.45, 2.45, 2.45, 2.49, 2.49, 2.52, 2.53, 2.53, 2.93]}, "next_atom_beyond_those_A": 3.57, "Voronoi_volume_A3": 11.0}, "nearest_atom_to_that_site_now_A": 2.26, "Ru_to_that_A": 4.4, "over_the_lowest_form_eV": {"r²SCAN": 0.06}}, {"form": "C", "Ru": {"height_A": 0.97, "neighbours_A": {"Cu": [2.45, 2.48, 2.51, 2.53, 2.54, 2.56, 2.57, 2.57, 2.62, 2.64]}, "next_atom_beyond_those_A": 3.28, "Voronoi_volume_A3": 13.3, "from_the_nearest_Cu_site_A": 0.22, "Bader_charge_e": -0.2, "moment_muB": 0.17}, "emptiest_Cu_site_before_it_was_emptied": {"height_A": 0.92, "neighbours_A": {"Cu": [2.42, 2.42, 2.45, 2.45, 2.45, 2.45, 2.49, 2.49, 2.52, 2.53, 2.53, 2.93]}, "next_atom_beyond_those_A": 3.57, "Voronoi_volume_A3": 11.0}, "nearest_atom_to_that_site_now_A": 2.21, "Ru_to_that_A": 2.24, "over_the_lowest_form_eV": {"r²SCAN": 0.38}}, {"form": "D", "Ru": {"height_A": 0.95, "neighbours_A": {"Cu": [2.48, 2.49, 2.49, 2.5, 2.5, 2.53, 2.55, 2.56, 2.57, 2.57, 2.58, 2.73]}, "next_atom_beyond_those_A": 3.57, "Voronoi_volume_A3": 11.6, "from_the_nearest_Cu_site_A": 0.15, "Bader_charge_e": -0.25, "moment_muB": 0.0}, "emptiest_Cu_site_before_it_was_emptied": {"height_A": 0.14, "neighbours_A": {"Cu": [2.41, 2.44, 2.49, 2.49, 2.53, 2.53, 2.54, 2.54, 2.55, 2.55, 2.56]}, "next_atom_beyond_those_A": 3.46, "Voronoi_volume_A3": 11.7}, "nearest_atom_to_that_site_now_A": 2.12, "Ru_to_that_A": 4.44, "over_the_lowest_form_eV": {"r²SCAN": 0.46}}, {"form": "E", "Ru": {"height_A": 0.31, "neighbours_A": {"Cu": [2.46, 2.49, 2.52, 2.53, 2.53, 2.56, 2.56, 2.59, 2.61, 2.62, 2.62]}, "next_atom_beyond_those_A": 3.45, "Voronoi_volume_A3": 12.3, "from_the_nearest_Cu_site_A": 1.33, "Bader_charge_e": -0.2, "moment_muB": 0.0}, "emptiest_Cu_site_before_it_was_emptied": {"height_A": 0.14, "neighbours_A": {"Cu": [2.41, 2.44, 2.49, 2.49, 2.53, 2.53, 2.54, 2.54, 2.55, 2.55, 2.56]}, "next_atom_beyond_those_A": 3.46, "Voronoi_volume_A3": 11.7}, "nearest_atom_to_that_site_now_A": 1.33, "Ru_to_that_A": 1.33, "host_atoms_well_off_their_sites": 2, "over_the_lowest_form_eV": {"r²SCAN": 0.49}}, {"form": "F", "Ru": {"height_A": 0.13, "neighbours_A": {"Cu": [2.47, 2.52, 2.52, 2.53, 2.55, 2.56, 2.56, 2.56, 2.57, 2.59, 2.59]}, "next_atom_beyond_those_A": 3.46, "Voronoi_volume_A3": 12.2, "from_the_nearest_Cu_site_A": 0.02, "Bader_charge_e": -0.22, "moment_muB": 0.0}, "emptiest_Cu_site_before_it_was_emptied": {"height_A": 2.53, "neighbours_A": {"Cu": [2.41, 2.46, 2.48, 2.5, 2.5, 2.53, 2.53, 2.53, 2.53, 2.58, 2.58]}, "next_atom_beyond_those_A": 3.49, "Voronoi_volume_A3": 11.7}, "nearest_atom_to_that_site_now_A": 2.23, "Ru_to_that_A": 5.6, "over_the_lowest_form_eV": {"r²SCAN": 0.5}}, {"form": "G", "Ru": {"height_A": 0.13, "neighbours_A": {"Cu": [2.47, 2.53, 2.53, 2.53, 2.55, 2.55, 2.57, 2.58, 2.58, 2.59, 2.59]}, "next_atom_beyond_those_A": 3.44, "Voronoi_volume_A3": 12.3, "from_the_nearest_Cu_site_A": 0.03, "Bader_charge_e": -0.2, "moment_muB": 0.0}, "emptiest_Cu_site_before_it_was_emptied": {"height_A": 0.14, "neighbours_A": {"Cu": [2.41, 2.44, 2.49, 2.49, 2.53, 2.53, 2.54, 2.54, 2.55, 2.55, 2.56]}, "next_atom_beyond_those_A": 3.46, "Voronoi_volume_A3": 11.7}, "nearest_atom_to_that_site_now_A": 2.24, "Ru_to_that_A": 5.05, "over_the_lowest_form_eV": {"r²SCAN": 0.51}}, {"form": "H", "Ru": {"height_A": 0.92, "neighbours_A": {"Cu": [2.46, 2.46, 2.48, 2.48, 2.51, 2.51, 2.52, 2.52, 2.55, 2.55, 2.57, 2.89]}, "next_atom_beyond_those_A": 3.56, "Voronoi_volume_A3": 11.5, "from_the_nearest_Cu_site_A": 0.02, "Bader_charge_e": -0.27, "moment_muB": 0.0}, "emptiest_Cu_site_before_it_was_emptied": {"height_A": 0.92, "neighbours_A": {"Cu": [2.42, 2.42, 2.45, 2.45, 2.45, 2.45, 2.49, 2.49, 2.52, 2.53, 2.53, 2.93]}, "next_atom_beyond_those_A": 3.57, "Voronoi_volume_A3": 11.0}, "nearest_atom_to_that_site_now_A": 2.28, "Ru_to_that_A": 5.06, "over_the_lowest_form_eV": {"r²SCAN": 0.51}}, {"form": "I", "Ru": {"height_A": 0.84, "neighbours_A": {"Cu": [2.46, 2.47, 2.48, 2.5, 2.5, 2.5, 2.5, 2.52, 2.58, 2.59, 2.91]}, "next_atom_beyond_those_A": 3.46, "Voronoi_volume_A3": 12.7, "from_the_nearest_Cu_site_A": 0.13, "Bader_charge_e": -0.23, "moment_muB": 0.0}, "emptiest_Cu_site_before_it_was_emptied": {"height_A": 1.11, "neighbours_A": {"Cu": [2.45, 2.45, 2.47, 2.47, 2.48, 2.51, 2.51, 2.53, 2.53, 2.56, 2.56]}, "next_atom_beyond_those_A": 3.45, "Voronoi_volume_A3": 11.6}, "nearest_atom_to_that_site_now_A": 2.33, "Ru_to_that_A": 2.33, "over_the_lowest_form_eV": {"r²SCAN": 0.62}}], "lowest_form_over_the_lowest_state_of_Ru_here_eV": {"r²SCAN": 0.75, "PBEsol": 0.82, "RPBE": 0.66}, "main_hops": [{"hop": 1, "between_forms": ["G", "E"], "atoms_that_move_A": [["Cu", 1.35], ["Ru", 1.32], ["Cu", 1.3]], "Ru_at_the_top": {"height_A": 0.22, "neighbours_A": {"Cu": [2.45, 2.47, 2.49, 2.51, 2.51, 2.52, 2.73, 2.76, 2.76, 2.86, 2.86, 2.93, 3.02, 3.06]}, "next_atom_beyond_those_A": 3.62, "Voronoi_volume_A3": 12.8, "Bader_charge_e": -0.2, "moment_muB": 0.0}, "top_over_its_two_ends_eV": {"r²SCAN": [0.15, 0.17]}, "top_over_the_lowest_form_eV": {"r²SCAN": 0.66}}, {"hop": 2, "between_forms": ["F", "one that isn't listed"], "atoms_that_move_A": [["Cu", 2.47]], "Cu_at_the_top": {"height_A": 2.36, "neighbours_A": {"Cu": [2.39, 2.39, 2.41, 2.43, 2.49, 2.56, 2.6, 2.72, 2.8]}, "next_atom_beyond_those_A": 3.15, "Voronoi_volume_A3": 13.6, "Bader_charge_e": 0.05, "moment_muB": -0.0}, "top_over_the_lowest_form_eV": {"r²SCAN": 0.67}}, {"hop": 3, "between_forms": ["F", "G"], "atoms_that_move_A": [["Cu", 2.06]], "Cu_at_the_top": {"height_A": 1.37, "neighbours_A": {"Cu": [2.37, 2.48, 2.48, 2.69, 2.69, 2.78, 2.78, 2.84, 2.84, 3.01, 3.01]}, "next_atom_beyond_those_A": 3.12, "Voronoi_volume_A3": 14.9, "Bader_charge_e": 0.14, "moment_muB": -0.0}, "top_over_its_two_ends_eV": {"r²SCAN": [0.23, 0.22]}, "top_over_the_lowest_form_eV": {"r²SCAN": 0.73}}, {"hop": 4, "between_forms": ["one that isn't listed", "H"], "atoms_that_move_A": [["Cu", 2.15]], "Cu_at_the_top": {"height_A": 1.1, "neighbours_A": {"Cu": [2.31, 2.37, 2.44, 2.46, 2.47, 2.71, 2.81, 2.85]}, "next_atom_beyond_those_A": 2.95, "Voronoi_volume_A3": 14.3, "Bader_charge_e": 0.08, "moment_muB": -0.0}, "top_over_the_lowest_form_eV": {"r²SCAN": 1.02}}, {"hop": 5, "between_forms": ["one that isn't listed", "one that isn't listed"], "atoms_that_move_A": [["Ru", 1.97]], "Ru_at_the_top": {"height_A": 1.09, "neighbours_A": {"Cu": [2.4, 2.49, 2.5, 2.51, 2.55, 2.64, 2.7, 2.75, 2.97]}, "next_atom_beyond_those_A": 3.09, "Voronoi_volume_A3": 14.7, "Bader_charge_e": -0.1, "moment_muB": 0.65}, "top_over_the_lowest_form_eV": {"r²SCAN": 1.03}}, {"hop": 6, "between_forms": ["I", "C"], "atoms_that_move_A": [["Ru", 2.13]], "Ru_at_the_top": {"height_A": 0.11, "neighbours_A": {"Cu": [2.36, 2.44, 2.47, 2.48, 2.57, 2.65, 2.73, 2.84]}, "next_atom_beyond_those_A": 3.02, "Voronoi_volume_A3": 14.2, "Bader_charge_e": -0.12, "moment_muB": 0.9}, "top_over_its_two_ends_eV": {"r²SCAN": [0.42, 0.66]}, "top_over_the_lowest_form_eV": {"r²SCAN": 1.05}}, {"hop": 7, "between_forms": ["D", "H"], "atoms_that_move_A": [["Cu", 2.5]], "Cu_at_the_top": {"height_A": 0.39, "neighbours_A": {"Cu": [2.32, 2.34, 2.34, 2.34, 2.53, 2.56]}, "next_atom_beyond_those_A": 2.85, "Voronoi_volume_A3": 13.5, "Bader_charge_e": 0.06, "moment_muB": -0.0}, "top_over_its_two_ends_eV": {"r²SCAN": [0.61, 0.55]}, "top_over_the_lowest_form_eV": {"r²SCAN": 1.06}}], "lowest_route_along_[1-10]": {"hops_in_a_repeat": 8, "repeat_A": {"[1-10]": 2.53, "[11-1]": 0.0}, "highest_hop": 3, "migration_barrier_eV": {"r²SCAN": 0.73, "PBEsol": 0.74, "RPBE": 0.61}}, "lowest_route_along_[11-1]": {"hops_in_a_repeat": 27, "repeat_A": {"[1-10]": 0.0, "[11-1]": 6.19}, "highest_hop": 7, "migration_barrier_eV": {"r²SCAN": 1.06, "PBEsol": 1.08, "RPBE": 0.96}}}, {"defect": "Ru as an interstitial, or on a site beside an interstitial Cu atom", "searched": {"PET-MAD": {"starts": 193, "forms": 57, "paths": 983}, "r²SCAN": {"forms": 16, "paths": 5, "further_tops_looked_at": 8}}, "forms": [{"form": "A", "Ru": {"height_A": 1.67, "neighbours_A": {"Cu": [2.56, 2.57, 2.57, 2.58, 2.62, 2.63, 2.64, 2.65, 2.65, 2.66, 2.67, 2.68, 2.9]}, "next_atom_beyond_those_A": 3.59, "Voronoi_volume_A3": 12.8, "from_the_nearest_Cu_site_A": 0.15, "Bader_charge_e": -0.19, "moment_muB": 0.0}, "Cu_atom_farthest_off_a_site": {"height_A": 0.08, "neighbours_A": {"Cu": [2.21, 2.21, 2.31, 2.36, 2.39, 2.47, 2.47, 2.5, 2.76], "Ru": [2.67]}, "next_atom_beyond_those_A": 3.36, "Voronoi_volume_A3": 10.7, "from_the_nearest_Cu_site_A": 1.33}, "Ru_to_that_A": 2.67, "host_atoms_well_off_their_sites": 2, "over_the_lowest_form_eV": {"r²SCAN": 0.0}}, {"form": "B", "Ru": {"height_A": 1.29, "neighbours_A": {"Cu": [2.5, 2.5, 2.53, 2.54, 2.57, 2.59, 2.59, 2.6, 2.83, 2.86, 2.94, 3.0, 3.06]}, "next_atom_beyond_those_A": 3.39, "Voronoi_volume_A3": 13.3, "from_the_nearest_Cu_site_A": 0.62, "Bader_charge_e": -0.15, "moment_muB": 0.0}, "Cu_atom_farthest_off_a_site": {"height_A": 0.45, "neighbours_A": {"Cu": [2.22, 2.3, 2.43, 2.43, 2.44, 2.46, 2.53, 2.54], "Ru": [2.5]}, "next_atom_beyond_those_A": 2.81, "Voronoi_volume_A3": 11.3, "from_the_nearest_Cu_site_A": 1.37}, "Ru_to_that_A": 2.5, "host_atoms_well_off_their_sites": 8, "over_the_lowest_form_eV": {"r²SCAN": 0.03}}, {"form": "C", "Ru": {"height_A": 0.89, "neighbours_A": {"Cu": [2.5, 2.5, 2.53, 2.54, 2.57, 2.59, 2.59, 2.6, 2.83, 2.86, 2.94, 2.99, 3.05]}, "next_atom_beyond_those_A": 3.39, "Voronoi_volume_A3": 13.3, "from_the_nearest_Cu_site_A": 0.09, "Bader_charge_e": -0.15, "moment_muB": 0.0}, "Cu_atom_farthest_off_a_site": {"height_A": 0.1, "neighbours_A": {"Cu": [2.2, 2.22, 2.3, 2.35, 2.38, 2.45, 2.47, 2.48, 2.7, 2.77]}, "next_atom_beyond_those_A": 3.34, "Voronoi_volume_A3": 10.6, "from_the_nearest_Cu_site_A": 1.38}, "Ru_to_that_A": 3.69, "host_atoms_well_off_their_sites": 2, "over_the_lowest_form_eV": {"r²SCAN": 0.03}}, {"form": "D", "Ru": {"height_A": 2.36, "neighbours_A": {"Cu": [2.55, 2.56, 2.56, 2.56, 2.57, 2.61, 2.62, 2.62, 2.63, 2.66, 2.72, 2.73]}, "next_atom_beyond_those_A": 3.45, "Voronoi_volume_A3": 12.9, "from_the_nearest_Cu_site_A": 1.32, "Bader_charge_e": -0.17, "moment_muB": 0.0}, "Cu_atom_farthest_off_a_site": {"height_A": 0.4, "neighbours_A": {"Cu": [2.21, 2.28, 2.4, 2.41, 2.42, 2.44, 2.49, 2.52, 2.59, 2.82]}, "next_atom_beyond_those_A": 3.11, "Voronoi_volume_A3": 11.2, "from_the_nearest_Cu_site_A": 1.4}, "Ru_to_that_A": 4.05, "host_atoms_well_off_their_sites": 8, "over_the_lowest_form_eV": {"r²SCAN": 0.07}}, {"form": "E", "Ru": {"height_A": 1.13, "neighbours_A": {"Cu": [2.48, 2.52, 2.54, 2.55, 2.56, 2.56, 2.56, 2.57, 2.6, 2.65, 2.7, 2.92]}, "next_atom_beyond_those_A": 3.54, "Voronoi_volume_A3": 12.6, "from_the_nearest_Cu_site_A": 0.09, "Bader_charge_e": -0.19, "moment_muB": 0.0}, "Cu_atom_farthest_off_a_site": {"height_A": 0.09, "neighbours_A": {"Cu": [2.21, 2.22, 2.33, 2.33, 2.37, 2.48, 2.52, 2.63, 2.72], "Ru": [2.57]}, "next_atom_beyond_those_A": 3.35, "Voronoi_volume_A3": 10.8, "from_the_nearest_Cu_site_A": 1.28}, "Ru_to_that_A": 2.57, "host_atoms_well_off_their_sites": 2, "over_the_lowest_form_eV": {"r²SCAN": 0.15}}, {"form": "F", "Ru": {"height_A": 1.12, "neighbours_A": {"Cu": [2.26, 2.36, 2.39, 2.4, 2.48, 2.56, 2.6, 2.61, 2.63, 2.75]}, "next_atom_beyond_those_A": 3.13, "Voronoi_volume_A3": 12.0, "from_the_nearest_Cu_site_A": 1.48, "Bader_charge_e": -0.24, "moment_muB": 0.0}, "host_atoms_well_off_their_sites": 3, "over_the_lowest_form_eV": {"r²SCAN": 0.86}}, {"form": "G", "Ru": {"height_A": 0.55, "neighbours_A": {"Cu": [2.29, 2.41, 2.41, 2.43, 2.43, 2.53, 2.53, 2.55, 2.78, 2.79, 2.88]}, "next_atom_beyond_those_A": 3.28, "Voronoi_volume_A3": 11.8, "from_the_nearest_Cu_site_A": 1.24, "Bader_charge_e": -0.27, "moment_muB": 0.0}, "host_atoms_well_off_their_sites": 1, "over_the_lowest_form_eV": {"r²SCAN": 0.87}}], "lowest_form_over_the_lowest_state_of_Ru_here_eV": {"r²SCAN": 1.23, "PBEsol": 1.31, "RPBE": 1.11}, "main_hops": [{"hop": 1, "between_forms": ["G", "C"], "atoms_that_move_A": [["Cu", 2.23], ["Ru", 1.88], ["Cu", 1.72], ["Cu", 1.03]], "Ru_at_the_top": {"height_A": 0.25, "neighbours_A": {"Cu": [2.29, 2.33, 2.4, 2.43, 2.46, 2.49, 2.54, 2.54, 2.69]}, "next_atom_beyond_those_A": 2.9, "Voronoi_volume_A3": 11.7, "Bader_charge_e": -0.27, "moment_muB": 0.36}, "top_over_its_two_ends_eV": {"r²SCAN": [0.07, 0.91]}, "top_over_the_lowest_form_eV": {"r²SCAN": 0.94}}, {"hop": 2, "between_forms": ["one that isn't listed", "one that isn't listed"], "atoms_that_move_A": [["Cu", 2.16], ["Ru", 1.63], ["Cu", 1.01]], "Ru_at_the_top": {"height_A": 0.32, "neighbours_A": {"Cu": [2.28, 2.36, 2.4, 2.47, 2.48, 2.54, 2.62, 2.73, 2.86, 2.9]}, "next_atom_beyond_those_A": 3.04, "Voronoi_volume_A3": 12.6, "Bader_charge_e": -0.18, "moment_muB": 0.0}, "top_over_the_lowest_form_eV": {"r²SCAN": 0.99}}, {"hop": 3, "between_forms": ["one that isn't listed", "F"], "atoms_that_move_A": [["Cu", 2.16], ["Ru", 1.63], ["Cu", 1.03]], "Ru_at_the_top": {"height_A": 0.87, "neighbours_A": {"Cu": [2.28, 2.36, 2.4, 2.46, 2.48, 2.56, 2.62, 2.74, 2.85, 2.89]}, "next_atom_beyond_those_A": 3.06, "Voronoi_volume_A3": 12.6, "Bader_charge_e": -0.18, "moment_muB": -0.0}, "top_over_the_lowest_form_eV": {"r²SCAN": 0.99}}, {"hop": 4, "between_forms": ["F", "E"], "atoms_that_move_A": [["Cu", 2.09], ["Ru", 1.55], ["Cu", 0.93]], "Ru_at_the_top": {"height_A": 1.24, "neighbours_A": {"Cu": [2.26, 2.34, 2.41, 2.49, 2.51, 2.67, 2.67, 2.69, 2.74, 2.83]}, "next_atom_beyond_those_A": 2.92, "Voronoi_volume_A3": 12.3, "Bader_charge_e": -0.2, "moment_muB": 0.0}, "top_over_its_two_ends_eV": {"r²SCAN": [0.16, 0.87]}, "top_over_the_lowest_form_eV": {"r²SCAN": 1.02}}, {"hop": 5, "between_forms": ["one that isn't listed", "one that isn't listed"], "atoms_that_move_A": [["Cu", 2.13], ["Ru", 1.59], ["Cu", 0.96]], "Ru_at_the_top": {"height_A": 0.02, "neighbours_A": {"Cu": [2.26, 2.36, 2.43, 2.43, 2.54, 2.54, 2.62, 2.66, 2.8, 2.86]}, "next_atom_beyond_those_A": 3.03, "Voronoi_volume_A3": 12.3, "Bader_charge_e": -0.21, "moment_muB": -0.0}, "top_over_the_lowest_form_eV": {"r²SCAN": 1.03}}], "lowest_route_along_[1-10]": {"hops_in_a_repeat": 7, "repeat_A": {"[1-10]": 2.53, "[11-1]": 0.0}, "highest_hop": 1, "migration_barrier_eV": {"r²SCAN": 0.94, "PBEsol": 1.0, "RPBE": 0.76}}, "lowest_route_along_[11-1]": {"hops_in_a_repeat": 6, "repeat_A": {"[1-10]": 0.0, "[11-1]": 6.19}, "highest_hop": 5, "migration_barrier_eV": {"r²SCAN": 1.03, "PBEsol": 1.08, "RPBE": 0.85}}}], "result": {"in the perfect crystal": {"carried_in_r²SCAN_by": "Ru in place of Cu, with one Cu vacancy", "activation_energy_eV": {"r²SCAN": 2.39, "PBEsol": 2.56, "RPBE": 2.2}}, "along [1-10]": {"carried_in_r²SCAN_by": "Ru in place of Cu, with one Cu vacancy", "activation_energy_eV": {"r²SCAN": 1.48, "PBEsol": 1.56, "RPBE": 1.27}}, "along [11-1]": {"carried_in_r²SCAN_by": "Ru in place of Cu, with one Cu vacancy", "activation_energy_eV": {"r²SCAN": 1.81, "PBEsol": 1.9, "RPBE": 1.62}}, "segregation_energy_eV_negative_if_bound": {"r²SCAN": -0.08, "PBEsol": -0.08, "RPBE": -0.04}, "easiest_top_over_the_lowest_state_in_the_perfect_crystal_eV": {"r²SCAN": 1.4, "PBEsol": 1.48, "RPBE": 1.23}, "easiest_direction_less_the_perfect_crystal_eV": {"r²SCAN": -0.92, "PBEsol": -1.0, "RPBE": -0.93}, "agreement": "The methods agree on the sign. In r²SCAN, PBEsol and RPBE the activation energy is lower along the boundary. They span 0.08 eV, or 8% of the largest.", "with_the_segregation_energy_counted": {"about": "That difference plus the segregation energy is the change in the activation energy of the flux of Ru, while it's dilute and in equilibrium with the perfect crystal. A strongly bound one soon fills its sites, and then gains less.", "easiest_direction_less_the_perfect_crystal_eV": {"r²SCAN": -1.0, "PBEsol": -1.08, "RPBE": -0.97}, "agreement": "The methods agree on the sign. In r²SCAN, PBEsol and RPBE that flux has a lower activation energy along the boundary. They span 0.11 eV, or 10% of the largest."}, "log10_rates": {"about": "The common logarithm of (kT/h) exp(−E/kT), per second, with that activation energy as E. The prefactor is assumed, and entropies and correlation are left out, so it may be off by a few powers of ten.", "at_100_C": {"easiest direction": {"r²SCAN": -7.1, "PBEsol": -8.2, "RPBE": -4.3, "spread": 3.9}, "perfect crystal": {"r²SCAN": -19.4, "PBEsol": -21.7, "RPBE": -16.8, "spread": 4.9}}, "at_400_C": {"easiest direction": {"r²SCAN": 2.1, "PBEsol": 1.5, "RPBE": 3.6, "spread": 2.1}, "perfect crystal": {"r²SCAN": -4.7, "PBEsol": -6.0, "RPBE": -3.3, "spread": 2.7}}}}, "structures": {"of": "Ru in place of Cu, with one Cu vacancy, at the boundary, relaxed in r²SCAN", "cell_A": [[5.0567, 6.1932, 0.0], [-5.0567, 6.1932, 0.0], [0.0, 0.0, 42.5377]], "boundary_at_z_A": 21.27, "symbols": "Cu Cu Cu Cu Cu Cu Cu Cu Cu Cu Cu Cu Cu Cu Cu Cu Cu Cu Cu Cu Cu Cu Cu Cu Cu Cu Cu Cu Cu Cu Cu Cu Cu Cu Cu Cu Cu Cu Cu Cu Cu Cu Cu Cu Cu Cu Cu Cu Cu Cu Cu Cu Cu Cu Cu Cu Cu Cu Cu Cu Cu Cu Cu Cu Cu Cu Cu Cu Cu Cu Cu Cu Cu Cu Cu Cu Cu Cu Cu Cu Cu Cu Cu Cu Cu Cu Cu Cu Cu Cu Cu Cu Cu Cu Cu Cu Cu Cu Cu Cu Cu Cu Cu Cu Cu Cu Cu Cu Cu Cu Cu Cu Cu Cu Cu Cu Cu Cu Cu Cu Cu Cu Cu Cu Cu Cu Cu Cu Cu Cu Cu Cu Cu Cu Cu Cu Cu Cu Cu Cu Cu Cu Cu Cu Cu Cu Cu Cu Cu Cu Cu Cu Cu Cu Cu Cu Cu Cu Cu Cu Cu Cu Cu Cu Cu Cu Cu Cu Cu Cu Cu Cu Cu Cu Cu Cu Cu Cu Cu Cu Cu Cu Cu Cu Cu Cu Cu Cu Cu Cu Cu Cu Cu Cu Cu Cu Cu Cu Cu Cu Cu Cu Cu Cu Cu Cu Cu Cu Cu Cu Cu Cu Cu Cu Cu Cu Cu Cu Cu Cu Cu Cu Cu Cu Cu Cu Cu Cu Cu Cu Ru", "lowest_form_A": [[-1.26, 10.34, 0.87], [-2.53, 6.25, 0.92], [-2.53, 9.82, 40.98], [-1.26, 11.95, 41.42], [-1.26, 8.12, 42.4], [1.26, 4.15, 0.87], [0.0, 0.06, 0.92], [0.0, 3.63, 40.98], [1.26, 5.76, 41.42], [1.26, 1.93, 42.4], [1.26, 10.34, 0.87], [0.0, 6.25, 0.92], [0.0, 9.82, 40.98], [1.26, 11.95, 41.42], [1.26, 8.12, 42.4], [3.79, 10.34, 0.87], [2.53, 6.25, 0.92], [2.53, 9.82, 40.98], [3.79, 11.95, 41.42], [3.79, 8.12, 42.4], [-2.53, 8.52, 2.03], [-1.26, 6.57, 2.96], [-2.52, 10.68, 3.25], [-1.26, 8.71, 4.22], [-2.52, 6.65, 5.04], [-1.26, 10.78, 5.58], [-2.53, 8.74, 6.41], [-1.26, 6.67, 7.17], [-2.53, 10.8, 7.82], [-1.26, 8.74, 8.6], [-2.53, 6.68, 9.34], [-1.26, 10.81, 10.04], [-2.53, 8.75, 10.8], [-1.26, 6.68, 11.53], [-2.53, 10.81, 12.24], [-1.26, 8.75, 12.99], [-2.53, 6.69, 13.72], [-1.26, 10.81, 14.43], [-2.53, 8.75, 15.2], [-1.27, 6.69, 15.9], [-2.53, 10.82, 16.6], [-1.27, 8.75, 17.43], [-2.54, 6.71, 18.07], [-1.27, 10.82, 18.77], [-2.53, 8.8, 19.74], [-1.27, 6.67, 20.18], [-1.26, 10.53, 21.16], [-1.27, 8.28, 22.12], [-2.49, 12.38, 22.3], [-2.5, 10.13, 23.3], [-1.25, 9.9, 25.45], [-2.49, 11.93, 26.21], [-1.26, 7.8, 26.8], [-2.53, 9.84, 27.63], [-1.26, 11.91, 28.38], [-2.53, 7.78, 29.05], [-1.27, 9.83, 29.82], [-2.52, 11.9, 30.57], [-1.26, 7.78, 31.26], [-2.53, 9.84, 32.03], [-1.26, 11.91, 32.76], [-2.53, 7.78, 33.47], [-1.26, 9.85, 34.23], [-2.53, 11.91, 34.95], [-1.26, 7.79, 35.66], [-2.53, 9.85, 36.44], [-1.26, 11.91, 37.13], [-2.53, 7.79, 37.84], [-1.26, 9.86, 38.67], [-2.53, 11.91, 39.3], [-1.26, 7.8, 40.01], [0.0, 2.33, 2.03], [1.27, 0.38, 2.96], [0.0, 4.48, 3.25], [1.27, 2.52, 4.22], [0.0, 0.46, 5.04], [1.27, 4.59, 5.58], [0.0, 2.55, 6.41], [1.27, 0.48, 7.17], [0.0, 4.61, 7.83], [1.26, 2.55, 8.6], [0.0, 0.48, 9.34], [1.26, 4.61, 10.04], [0.0, 2.55, 10.8], [1.26, 0.49, 11.53], [0.0, 4.62, 12.24], [1.26, 2.56, 12.99], [-0.0, 0.49, 13.71], [1.26, 4.62, 14.43], [-0.0, 2.56, 15.2], [1.26, 0.5, 15.9], [-0.0, 4.62, 16.61], [1.26, 2.56, 17.43], [-0.0, 0.51, 18.07], [1.26, 4.63, 18.77], [0.0, 2.6, 19.74], [1.25, 0.46, 20.2], [1.28, 4.33, 21.17], [1.26, 2.08, 22.12], [0.0, 6.17, 22.22], [0.01, 3.84, 23.31], [1.25, 5.79, 24.23], [-0.06, 1.6, 24.49], [1.25, 3.67, 25.48], [0.0, 5.72, 26.3], [1.24, 1.59, 26.81], [-0.01, 3.63, 27.67], [1.27, 5.71, 28.4], [-0.0, 1.58, 29.07], [1.27, 3.64, 29.83], [0.01, 5.71, 30.57], [1.27, 1.58, 31.28], [0.0, 3.65, 32.03], [1.27, 5.71, 32.76], [0.0, 1.59, 33.48], [1.27, 3.65, 34.23], [0.0, 5.72, 34.94], [1.27, 1.59, 35.66], [0.0, 3.66, 36.44], [1.26, 5.72, 37.13], [0.0, 1.6, 37.84], [1.26, 3.66, 38.67], [0.0, 5.72, 39.3], [1.27, 1.6, 40.01], [0.0, 8.52, 2.03], [1.27, 6.57, 2.96], [0.0, 10.68, 3.25], [1.27, 8.71, 4.22], [0.0, 6.65, 5.04], [1.27, 10.78, 5.58], [0.0, 8.74, 6.41], [1.27, 6.67, 7.17], [0.0, 10.8, 7.83], [1.27, 8.74, 8.6], [0.0, 6.68, 9.34], [1.26, 10.81, 10.04], [0.0, 8.75, 10.8], [1.26, 6.68, 11.53], [-0.0, 10.81, 12.24], [1.26, 8.75, 13.0], [-0.0, 6.69, 13.72], [1.26, 10.81, 14.43], [-0.0, 8.75, 15.2], [1.26, 6.69, 15.9], [-0.0, 10.82, 16.61], [1.26, 8.76, 17.43], [0.0, 6.7, 18.07], [1.26, 10.82, 18.78], [-0.0, 8.79, 19.75], [1.28, 6.66, 20.2], [1.25, 10.52, 21.17], [1.26, 8.27, 22.13], [-0.05, 12.36, 22.31], [-0.03, 10.08, 23.31], [1.26, 11.93, 24.23], [0.02, 7.88, 24.5], [1.27, 9.83, 25.48], [-0.04, 11.93, 26.22], [1.28, 7.77, 26.82], [0.0, 9.84, 27.63], [1.25, 11.91, 28.4], [0.0, 7.78, 29.05], [1.26, 9.84, 29.84], [-0.0, 11.9, 30.57], [1.26, 7.78, 31.28], [-0.0, 9.84, 32.02], [1.26, 11.91, 32.76], [-0.0, 7.78, 33.47], [1.26, 9.85, 34.23], [0.0, 11.91, 34.95], [1.26, 7.79, 35.66], [0.0, 9.85, 36.44], [1.26, 11.91, 37.13], [0.0, 7.79, 37.84], [1.27, 9.86, 38.67], [0.0, 11.91, 39.3], [1.27, 7.8, 40.01], [2.53, 8.52, 2.03], [3.8, 6.57, 2.96], [2.53, 10.68, 3.25], [3.8, 8.71, 4.22], [2.53, 6.65, 5.04], [3.8, 10.78, 5.58], [2.53, 8.74, 6.41], [3.8, 6.67, 7.17], [2.53, 10.8, 7.82], [3.79, 8.74, 8.6], [2.53, 6.68, 9.34], [3.79, 10.81, 10.04], [2.53, 8.75, 10.8], [3.79, 6.68, 11.53], [2.53, 10.81, 12.24], [3.79, 8.75, 12.99], [2.53, 6.69, 13.72], [3.79, 10.81, 14.43], [2.53, 8.75, 15.2], [3.79, 6.69, 15.9], [2.52, 10.82, 16.61], [3.79, 8.76, 17.43], [2.53, 6.7, 18.07], [3.79, 10.82, 18.76], [2.53, 8.8, 19.74], [3.8, 6.66, 20.2], [3.79, 10.52, 21.15], [3.79, 8.28, 22.11], [2.52, 12.36, 22.24], [2.53, 10.04, 23.31], [3.81, 11.95, 24.23], [2.55, 7.82, 24.48], [3.79, 9.82, 25.48], [2.52, 11.91, 26.29], [3.78, 7.78, 26.83], [2.53, 9.83, 27.66], [3.79, 11.91, 28.42], [2.53, 7.77, 29.08], [3.79, 9.84, 29.85], [2.52, 11.91, 30.57], [3.79, 7.78, 31.28], [2.53, 9.84, 32.03], [3.79, 11.91, 32.76], [2.53, 7.78, 33.48], [3.79, 9.85, 34.23], [2.53, 11.91, 34.95], [3.79, 7.79, 35.66], [2.53, 9.85, 36.44], [3.79, 11.91, 37.13], [2.53, 7.79, 37.84], [3.79, 9.86, 38.67], [2.53, 11.91, 39.3], [3.79, 7.8, 40.01], [-2.55, 7.89, 24.47]], "top_of_the_easiest_route_A": [[-1.26, 10.34, 0.87], [-2.53, 6.25, 0.92], [-2.53, 9.82, 40.98], [-1.26, 11.95, 41.42], [-1.26, 8.12, 42.4], [1.26, 4.15, 0.87], [0.0, 0.06, 0.92], [0.0, 3.63, 40.98], [1.26, 5.76, 41.42], [1.26, 1.93, 42.4], [1.26, 10.34, 0.87], [0.0, 6.25, 0.92], [0.0, 9.82, 40.98], [1.26, 11.95, 41.42], [1.26, 8.12, 42.4], [3.79, 10.34, 0.87], [2.53, 6.25, 0.92], [2.53, 9.82, 40.98], [3.79, 11.95, 41.42], [3.79, 8.12, 42.4], [-2.53, 8.52, 2.03], [-1.26, 6.56, 2.96], [-2.52, 10.67, 3.25], [-1.26, 8.7, 4.22], [-2.53, 6.64, 5.03], [-1.26, 10.76, 5.57], [-2.53, 8.72, 6.41], [-1.26, 6.64, 7.16], [-2.53, 10.78, 7.82], [-1.26, 8.72, 8.59], [-2.53, 6.65, 9.33], [-1.26, 10.78, 10.03], [-2.53, 8.71, 10.78], [-1.27, 6.64, 11.51], [-2.53, 10.77, 12.23], [-1.27, 8.71, 12.97], [-2.53, 6.64, 13.69], [-1.27, 10.77, 14.42], [-2.54, 8.7, 15.16], [-1.27, 6.64, 15.87], [-2.56, 10.76, 16.58], [-1.27, 8.69, 17.36], [-2.5, 6.62, 18.05], [-3.9, 10.75, 18.73], [-2.6, 8.8, 19.56], [-1.27, 6.95, 20.22], [-1.27, 8.07, 22.48], [-2.54, 12.28, 22.14], [-2.58, 10.03, 23.33], [-1.27, 12.01, 24.17], [-2.56, 7.91, 24.67], [-1.27, 9.91, 25.5], [-2.54, 11.99, 26.26], [-1.27, 7.85, 26.9], [-2.54, 9.9, 27.68], [-1.27, 11.97, 28.41], [-2.54, 7.84, 29.1], [-1.27, 9.9, 29.86], [-2.53, 11.96, 30.59], [-1.27, 7.83, 31.3], [-2.53, 9.89, 32.05], [-1.27, 11.95, 32.78], [-2.53, 7.82, 33.49], [-1.27, 9.88, 34.24], [-2.53, 11.94, 34.96], [-1.26, 7.81, 35.67], [-2.53, 9.87, 36.45], [-1.26, 11.93, 37.14], [-2.53, 7.81, 37.85], [-1.26, 9.86, 38.68], [-2.53, 11.92, 39.3], [-1.26, 7.8, 40.01], [0.0, 2.32, 2.03], [1.27, 0.37, 2.96], [0.0, 4.48, 3.25], [1.27, 2.5, 4.22], [0.0, 0.44, 5.03], [1.27, 4.57, 5.57], [0.0, 2.53, 6.4], [1.26, 0.45, 7.16], [0.0, 4.58, 7.81], [1.26, 2.52, 8.59], [-0.0, 0.45, 9.33], [1.26, 4.58, 10.03], [-0.0, 2.52, 10.78], [1.26, 0.45, 11.51], [-0.0, 4.58, 12.22], [1.25, 2.52, 12.98], [-0.0, 0.45, 13.71], [1.25, 4.57, 14.4], [-0.02, 2.51, 15.2], [1.27, 0.44, 15.88], [-0.03, 4.57, 16.6], [1.24, 2.5, 17.37], [0.0, 0.45, 18.03], [-0.01, 2.46, 19.72], [1.29, 0.39, 20.14], [1.19, 4.15, 21.11], [1.3, 1.95, 22.2], [-0.05, 5.96, 22.07], [-0.03, 3.82, 23.28], [1.23, 5.84, 24.15], [-0.01, 1.71, 24.53], [1.24, 3.73, 25.5], [-0.01, 5.8, 26.28], [1.24, 1.66, 26.88], [-0.02, 3.71, 27.68], [1.26, 5.78, 28.42], [-0.01, 1.64, 29.09], [1.26, 3.7, 29.86], [-0.0, 5.76, 30.6], [1.26, 1.63, 31.3], [-0.0, 3.69, 32.05], [1.26, 5.76, 32.78], [-0.0, 1.62, 33.49], [1.26, 3.69, 34.25], [-0.0, 5.75, 34.96], [1.26, 1.62, 35.68], [-0.0, 3.68, 36.45], [1.26, 5.74, 37.14], [0.0, 1.61, 37.85], [1.27, 3.67, 38.68], [0.0, 5.72, 39.3], [1.27, 1.61, 40.01], [0.0, 8.52, 2.03], [1.27, 6.56, 2.96], [0.0, 10.67, 3.25], [1.27, 8.7, 4.22], [0.0, 6.64, 5.03], [1.27, 10.76, 5.57], [0.0, 8.72, 6.41], [1.27, 6.64, 7.16], [0.0, 10.78, 7.82], [1.26, 8.72, 8.59], [0.0, 6.65, 9.33], [1.26, 10.78, 10.03], [0.0, 8.71, 10.78], [1.27, 6.65, 11.51], [-0.0, 10.77, 12.23], [1.27, 8.71, 12.98], [-0.0, 6.64, 13.69], [1.27, 10.77, 14.4], [0.0, 8.7, 15.16], [1.25, 6.63, 15.88], [0.02, 10.76, 16.58], [1.28, 8.69, 17.37], [-0.04, 6.62, 18.05], [-1.27, 10.76, 18.69], [0.05, 8.8, 19.56], [1.22, 6.58, 20.14], [1.32, 10.34, 21.11], [1.21, 8.14, 22.2], [0.0, 12.28, 22.14], [0.03, 10.03, 23.33], [1.28, 12.03, 24.15], [0.01, 7.91, 24.67], [1.28, 9.92, 25.5], [-0.0, 11.99, 26.26], [1.27, 7.85, 26.88], [-0.0, 9.9, 27.68], [1.26, 11.97, 28.42], [-0.0, 7.84, 29.1], [1.26, 9.9, 29.86], [-0.01, 11.96, 30.59], [1.26, 7.83, 31.3], [-0.0, 9.89, 32.05], [1.26, 11.95, 32.78], [0.0, 7.82, 33.49], [1.26, 9.88, 34.25], [-0.0, 11.94, 34.96], [1.26, 7.81, 35.68], [-0.0, 9.87, 36.45], [1.26, 11.93, 37.14], [0.0, 7.81, 37.85], [1.26, 9.86, 38.68], [0.0, 11.92, 39.3], [1.27, 7.8, 40.01], [2.53, 8.52, 2.03], [3.8, 6.56, 2.96], [2.53, 10.67, 3.25], [3.8, 8.7, 4.22], [2.53, 6.63, 5.03], [3.8, 10.76, 5.57], [2.53, 8.72, 6.4], [3.79, 6.64, 7.16], [2.53, 10.78, 7.81], [3.79, 8.72, 8.59], [2.53, 6.65, 9.33], [3.79, 10.78, 10.02], [2.53, 8.71, 10.78], [3.79, 6.65, 11.52], [2.53, 10.77, 12.22], [3.79, 8.71, 12.98], [2.52, 6.64, 13.71], [3.79, 10.77, 14.41], [2.54, 8.7, 15.2], [3.79, 6.65, 15.9], [2.55, 10.77, 16.6], [3.79, 8.78, 17.51], [2.51, 6.64, 18.03], [1.37, 10.75, 18.73], [2.52, 8.66, 19.72], [3.79, 6.54, 20.13], [3.79, 10.79, 19.9], [3.78, 8.28, 22.0], [2.57, 12.15, 22.07], [2.54, 10.01, 23.28], [3.78, 12.05, 24.16], [2.52, 7.9, 24.53], [3.78, 9.92, 25.47], [2.52, 11.99, 26.28], [3.78, 7.86, 26.84], [2.53, 9.9, 27.68], [3.79, 11.97, 28.43], [2.53, 7.84, 29.09], [3.79, 9.89, 29.87], [2.52, 11.96, 30.6], [3.79, 7.83, 31.3], [2.52, 9.89, 32.05], [3.79, 11.95, 32.78], [2.53, 7.82, 33.49], [3.79, 9.88, 34.24], [2.53, 11.94, 34.96], [3.79, 7.81, 35.68], [2.53, 9.87, 36.45], [3.79, 11.93, 37.14], [2.53, 7.81, 37.85], [3.79, 9.86, 38.68], [2.53, 11.92, 39.3], [3.8, 7.8, 40.01], [-1.27, 10.3, 21.16]]}, "notes_on_the_results": {"doubts": ["For Ru as an interstitial, or on a site beside an interstitial Cu atom, at the boundary: at its highest point along [11-1] the two sides have sheared by 0.4 Å, which one defect couldn't do to a wide boundary, so that barrier may depend on the cell's width.", "For Ru as an interstitial, or on a site beside an interstitial Cu atom, at the boundary: its highest hop along [1-10] moves 4 atoms at once, by 6.9 Å in all, in a cell only 8.0 Å wide, so its barrier may depend on that width."]}, "run_times": ["search for forms and paths on the learned potential PET-MAD, 18 runs (107 to 233 atoms): 3 to 3,447 s each on 8 vCPUs (AMD EPYC, Intel Xeon).", "search for forms and paths on the learned potential PET-MAD, 2 runs (231 to 233 atoms): 3,021 to 9,265 s each on 16 vCPUs (Intel Xeon).", "force constants on the learned potential PET-MAD, from which DFT's optimiser starts, 72 runs (231 to 233 atoms): 77 to 253 s each on 8 vCPUs (AMD EPYC, Intel Xeon).", "r²SCAN relaxations of forms, paths and saddles in the DFT code, 78 runs (231 to 233 atoms): 33 to 233 s each on one H100.", "r²SCAN single point, with a search for lower electronic states, in the DFT code, 36 runs (107 to 233 atoms): 31 to 218 s each on one H100.", "PBEsol stresses of the perfect crystal, for its lattice, in the DFT code (1 atoms): 4 s on 16 vCPUs (AMD EPYC).", "PBEsol single point, with a search for lower electronic states, in the DFT code, 17 runs (107 to 233 atoms): 20 to 57 s each on one H100.", "RPBE stresses of the perfect crystal, for its lattice, in the DFT code (1 atoms): 5 s on 16 vCPUs (AMD EPYC).", "RPBE single point, with a search for lower electronic states, in the DFT code, 17 runs (107 to 233 atoms): 22 to 71 s each on one H100.", "r²SCAN single point, with a search for lower electronic states, in the DFT code (232 atoms): 110 s on one H200.", "PBEsol single point, with a search for lower electronic states, in the DFT code (232 atoms): 45 s on one H200.", "RPBE single point, with a search for lower electronic states, in the DFT code (232 atoms): 41 s on one H200.", "r²SCAN relaxations of forms, paths and saddles in the DFT code, 7 runs (107 to 108 atoms): 572 to 1,474 s each on 8 vCPUs (AMD EPYC 9755).", "r²SCAN single point, with a search for lower electronic states, in the DFT code (108 atoms): 371 s on 16 vCPUs (AMD EPYC).", "PBEsol single point, with a search for lower electronic states, in the DFT code (108 atoms): 311 s on 8 vCPUs (AMD EPYC).", "RPBE single point, with a search for lower electronic states, in the DFT code (108 atoms): 339 s on 8 vCPUs (AMD EPYC)."]}